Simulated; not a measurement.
{"property": "nucleation of a metal on a surface: a small cluster, flat against heaped", "metal": "Co", "atoms": 3, "substrate": "α-cristobalite SiO₂(101) with 4.9 Si–CH₃ per nm²", "series": ["Co clusters on α-cristobalite SiO₂(101) with 4.9 Si–CH₃ per nm², by the number of atoms", "Clusters of 3 atoms on α-cristobalite SiO₂(101) with 4.9 Si–CH₃ per nm², by the metal", "Clusters of 3 Co atoms, by the substrate"], "slab": "The slab was cut from the bulk crystal, with two sheets of tetrahedra. Its lowest layers are held at the bulk's places, and their cut bonds are capped with H. Its top was annealed with the learned potential PET-MAD-S 1.6, and r²SCAN+rVV10 then chose among several forms. Its cell has 128 atoms.", "method": "Plane-wave PAW DFT, with a dipole correction, a 2×2 k-mesh and 0.03 eV of Gaussian smearing, from which the energies are extrapolated to none. r²SCAN+rVV10 (cutoff 570 eV) chose the structures. PBEsol (510 eV) and rev-vdW-DF2 (510 eV) relaxed those again wherever they give a value, with no wider search. All are on r²SCAN+rVV10's lattice. In the DFT code each final energy had a search for lower electronic states with collinear spins, which doesn't try every magnetic order. There is no spin–orbit, zero-point or thermal term, and no vibrations were calculated. The free atom is in each method's lowest state, which needn't be the real atom's.", "search": "The learned potentials PET-MAD-S v1.6.0 and PET-OMat-S v1.0.0 (with D3) and a third one relaxed 434 random, grown and altered starts, some of them as deep as the lone adatom, and any that split or came within 4.3 Å of its periodic image was dropped. r²SCAN+rVV10 at 450 eV on a 1×1 k-mesh shifted off Γ began to relax 28 of their low structures, and went on with 10, of which 4 had the full settings. A potential also chose some of the relaxations' steps, but every structure here ends on DFT's own forces (at most 0.06 eV/Å, or 0.08 in the other relaxed methods).", "definitions": "A cluster is heaped if an atom sits on top of others, or stands over 1.2 Å above one and clearly further from the slab, so an upright one counts. Any other is called flat, and can be tilted, puckered or even three-dimensional. Either may be a saddle. One under which a bond of the slab has parted counts apart, as reacted. Reactions, alloying and defects weren't searched for. But for their difference, the energies are of the lower of flat and heaped, and a positive binding is a gain.", "known_errors": "This method missed our own marks against measurements. In r²SCAN+rVV10, dimers' binding on metals had a median error of 47% (0.09 eV; always guessing the measured median gives 34%), too strong in 6 of 14, with the right sign in 10 of 11 changes over 0.1 eV. Lone atoms' binding, nearly all on metals, had a median error of 26% (0.53 eV; always guessing the measured median gives 15%), too strong in 21 of 26, with the right sign in 48 of 62 changes over 0.1 eV. Whether the flat cluster of six is the lower gave the observed wetting in 50 of 59 pairs, and wrongly said 'wets' in 9 and 'does not wet' in 0, while guessing that metals alone are wetted gets 50. No nitride, silica or passivated face was among these. A search of twice the effort from another seed, on 25 random pairs of this sort, ended over 0.1 eV lower for 8 of 129 structures and as much higher for 1 (by at most 1.2 eV, or 11% of that one's binding against free atoms). It found 6 forms that the first hadn't, and missed 3. With a denser mesh (and a metal one layer thicker) or a wider sheet, the binding per atom of 12 clusters of four against free atoms moved by at most 0.09 eV (2%). Heaped less flat moved by at most 0.11 eV (10% of its mean size), but for one case whose new search missed the lowest heap, by 2.0 eV.", "doubts": ["Some of these results are doubtful; see the notes after them."], "note": "Its flat form's atoms differ in height by 1.4 Å, so that form isn't a level layer.", "energies_eV": {"heaped less flat, for the whole cluster (positive if flat is lower)": {"r²SCAN+rVV10": -0.13, "PBEsol": 0.5}, "binding per atom, against lone adatoms": {"r²SCAN+rVV10": 1.25, "PBEsol": 2.05, "rev-vdW-DF2": 1.66}, "binding of the last atom, against a lone adatom": {"r²SCAN+rVV10": 1.87, "PBEsol": 3.1, "rev-vdW-DF2": 2.27}, "energy per atom over the bulk metal": {"r²SCAN+rVV10": 3.1, "PBEsol": 3.31, "rev-vdW-DF2": 3.17}, "binding per atom, against free atoms": {"r²SCAN+rVV10": 1.79, "PBEsol": 2.51, "rev-vdW-DF2": 2.0}}, "agreement_on_the_sign": {"heaped less flat, for the whole cluster (positive if flat is lower)": "the methods disagree", "binding per atom, against lone adatoms": "all 3 methods agree"}, "changes_of_form": ["In rev-vdW-DF2 the flat cluster reacted with the surface."], "reacted_over_the_lowest_intact_in_r²SCAN+rVV10_eV": -1.4, "structures_in_r²SCAN+rVV10": {"surface_cell_ang": [[12.86, 0.0], [-2.05, 12.69]], "flat": {"shape": "planar", "raised_atoms": 0, "distances_between_neighbours_ang": [2.27, 2.28, 2.28], "each_atom's_nearest_in_the_slab_ang": ["H 1.93, O 2.14, O 2.27", "H 1.75, C 2.18, Si 2.36", "H 2.09, C 2.67"], "heights_over_the_clean_slab's_highest_atom_but_H_ang": [-0.61, 0.59, 0.83], "largest_move_of_a_slab_atom_but_H_ang": 0.47, "bader_charge_e": 0.3, "atoms'_Hirshfeld_moments_muB": [1.8, 1.5, 1.9], "moment_of_the_cell_muB": 5.0, "highest_filled_and_lowest_empty_level_on_the_mesh_from_the_vacuum_eV": [-3.01, -1.83], "binding_within_the_cluster_lifted_off_and_frozen_eV": 4.38, "binding_of_that_frozen_cluster_to_the_slab_eV": 0.85, "distance_to_its_periodic_image_ang": 10.6, "atoms_from_its_middle_ang": ["Co -0.97 0.11 -0.88", "Co 0.46 -1.19 0.32", "Co 0.51 1.08 0.56"], "nearest_slab_atoms_ang": ["H 0.24 -2.87 0.78", "H -2.57 -0.16 0.16", "H 2.18 2.16 -0.06", "O -0.95 -1.35 -2.45", "C 0.35 -3.28 -0.28", "O -1.97 1.76 -2.06", "Si 0.38 -2.18 -1.83", "H 0.86 3.31 -0.48", "C -3.49 0.30 -0.28", "C 1.87 2.97 -0.75", "O 1.82 -1.41 -2.03", "Si -3.36 0.89 -2.03", "H 1.26 -3.89 -0.29", "H -0.51 -3.94 -0.36", "H -3.74 1.13 0.38", "O -3.26 -0.33 -3.09", "O 0.41 2.01 -3.08", "Si -2.18 -1.46 -3.52", "Si -1.06 2.65 -3.09"]}, "heaped": {"shape": "planar", "raised_atoms": 2, "distances_between_neighbours_ang": [2.25, 2.26, 2.27], "each_atom's_nearest_in_the_slab_ang": ["O 2.04", "H 3.27", "H 2.92, H 3.15, H 3.24"], "heights_over_the_clean_slab's_highest_atom_but_H_ang": [0.19, 2.2, 1.96], "largest_move_of_a_slab_atom_but_H_ang": 0.14, "bader_charge_e": 0.06, "atoms'_Hirshfeld_moments_muB": [1.9, 2.5, 2.4], "moment_of_the_cell_muB": 7.0, "highest_filled_and_lowest_empty_level_on_the_mesh_from_the_vacuum_eV": [-3.62, -2.58], "binding_within_the_cluster_lifted_off_and_frozen_eV": 4.38, "binding_of_that_frozen_cluster_to_the_slab_eV": 0.99, "distance_to_its_periodic_image_ang": 10.8, "atoms_from_its_middle_ang": ["Co -0.37 -0.03 -1.26", "Co -0.34 1.01 0.75", "Co 0.71 -0.97 0.51"], "nearest_slab_atoms_ang": ["O -1.16 0.05 -3.14", "H -1.88 -2.04 -1.12", "H -3.05 -0.77 -0.79", "C -2.78 -1.55 -1.50", "H 2.63 0.36 -1.25", "H 1.85 1.83 -1.79", "Si -2.53 -0.89 -3.20", "Si -0.22 0.86 -4.24", "H 0.84 -3.85 -0.76", "H -1.26 3.44 -1.24", "O 1.23 0.18 -4.18", "C 2.72 1.18 -1.96"]}, "reacted": {"shape": "planar", "distances_between_neighbours_ang": [2.25, 2.26], "each_atom's_nearest_in_the_slab_ang": ["H 1.69, H 1.69, C 2.24", "H 1.70, C 2.04, O 2.14", "H 1.72, C 1.98, O 2.17"], "heights_over_the_clean_slab's_highest_atom_but_H_ang": [0.65, -0.27, -0.36], "slab_bonds_parted": {"C–H": 2}, "largest_move_of_a_slab_atom_but_H_ang": 0.43, "bader_charge_e": 1.85, "atoms'_Hirshfeld_moments_muB": [2.3, 2.1, 2.1], "moment_of_the_cell_muB": 7.0, "highest_filled_and_lowest_empty_level_on_the_mesh_from_the_vacuum_eV": [-3.75, -2.4], "distance_to_its_periodic_image_ang": 9.4, "atoms_from_its_middle_ang": ["Co -0.63 -0.21 0.65", "Co 0.93 -1.56 -0.28", "Co -0.30 1.77 -0.37"], "nearest_slab_atoms_ang": ["H -0.36 -1.87 0.78", "H -1.39 1.28 0.87", "C 1.19 0.46 -0.47", "O 1.26 -3.13 -1.69", "O -1.32 2.11 -2.25", "H 0.81 3.71 0.04", "H 2.02 0.76 0.18", "Si 1.50 0.27 -2.23", "O 2.51 -1.00 -2.57", "H -1.45 4.39 -0.03", "H -2.75 3.21 0.19", "Si -1.42 0.55 -2.82", "O -2.35 -0.27 -1.79", "C -2.39 4.02 -0.45", "H -0.32 -4.19 0.72", "Si 2.30 -2.56 -2.85", "H -2.97 -2.26 0.31", "Si -2.25 3.48 -2.20", "Si 0.02 -4.25 -1.71", "O 0.06 -0.05 -2.98", "C 1.54 4.54 0.00", "H 4.30 -1.60 -0.36"]}}, "lone_adatom": {"binding_against_the_free_atom_eV": {"r²SCAN+rVV10": 0.54, "PBEsol": 0.46, "rev-vdW-DF2": 0.34}, "in_r²SCAN+rVV10": {"each_atom's_nearest_in_the_slab_ang": ["O 2.12"], "heights_over_the_clean_slab's_highest_atom_but_H_ang": [0.3], "largest_move_of_a_slab_atom_but_H_ang": 0.15, "bader_charge_e": 0.06, "atoms'_Hirshfeld_moments_muB": [2.8], "moment_of_the_cell_muB": 3.0, "highest_filled_and_lowest_empty_level_on_the_mesh_from_the_vacuum_eV": [-3.77, -2.11]}}, "free_atom's_unpaired_electrons": {"r²SCAN+rVV10": 3.0, "PBEsol": 3.0, "rev-vdW-DF2": 3.0, "HSE06+D3(BJ)": 3.0}, "bulk_metal_cohesive_energy_eV": {"r²SCAN+rVV10": 4.89, "PBEsol": 5.82, "rev-vdW-DF2": 5.17}, "fcc_Co_over_the_hcp_that_is_the_reference_eV": {"r²SCAN+rVV10": -0.04, "PBEsol": 0.02, "rev-vdW-DF2": 0.02}, "clean_slab_in_r²SCAN+rVV10": {"band_edges_from_the_vacuum_on_a_2x2_mesh_through_Gamma_eV": [-7.33, -0.64]}, "other_runs": "Those of the lone adatom, the clean slab and the other references are in this pair's record of two atoms, and each smaller cluster's in its own.", "notes_on_the_results": {"doubts": ["An atom of the flat cluster lies 0.6 Å below the slab's highest atom but H, and so in the surface or a hollow of it.", "With 1, 2 and 3 Co a reacted structure lies lower in r²SCAN+rVV10, so the intact ones that the energies use are only metastable.", "The program questioned the state or energy of the lone adatom in HSE06+D3(BJ) (dispersion_reference_change) and the flat cluster of 2 in HSE06+D3(BJ) (dispersion_reference_change)."]}, "run_times": ["relaxations with a learned potential, and not DFT, 4 runs (131 atoms): 1 to 11 s each on one shared H100.", "search for a cluster's structures on the learned potential PET-MAD-S v1.6.0 (131 atoms): 1,298 s on 8 vCPUs (AMD EPYC).", "search for a cluster's structures on the learned potential PET-OMat-S v1.0.0 (131 atoms): 910 s on 8 vCPUs (AMD EPYC).", "r²SCAN+rVV10 points of a first look at a cluster, in the DFT code, 5 runs (131 atoms): 243 to 947 s each on 8 vCPUs (AMD EPYC, AMD EPYC 9755, Intel Xeon).", "r²SCAN+rVV10 points of a first look at a cluster (first steps chosen on PET-MAD-S v1.6.0, corrected to them), in the DFT code, 12 runs (131 atoms): 170 to 851 s each on 8 vCPUs (AMD EPYC, AMD EPYC 9755, Intel Xeon).", "r²SCAN+rVV10 points of a first look at a cluster (first steps chosen on PET-OMat-S v1.0.0, corrected to them), in the DFT code, 11 runs (131 atoms): 193 to 782 s each on 8 vCPUs (AMD EPYC, AMD EPYC 9755, Intel Xeon).", "r²SCAN+rVV10 points that relax a cluster (first steps chosen on PET-MAD-S v1.6.0, corrected to them), in the DFT code, 6 runs (131 atoms): 538 to 1,916 s each on 8 vCPUs (AMD EPYC, AMD EPYC 9755, Intel Xeon).", "r²SCAN+rVV10 points that relax a cluster (first steps chosen on PET-OMat-S v1.0.0, corrected to them), in the DFT code (131 atoms): 2,149 s on 8 vCPUs (AMD EPYC 9755).", "r²SCAN+rVV10 points that relax a cluster, in the DFT code, 3 runs (131 atoms): 795 to 1,503 s each on 8 vCPUs (AMD EPYC, Intel Xeon).", "r²SCAN+rVV10 points that relax a cluster, with the search for lower states (first steps chosen on PET-MAD-S v1.6.0, corrected to them), in the DFT code, 2 runs (131 atoms): 973 to 2,981 s each on 16 vCPUs (AMD EPYC 9755, Intel Xeon 6975P-C).", "r²SCAN+rVV10 points that relax a cluster, with the search for lower states (first steps chosen on PET-OMat-S v1.0.0, corrected to them), in the DFT code (131 atoms): 396 s on 16 vCPUs (AMD EPYC).", "r²SCAN+rVV10 points that relax a cluster, with the search for lower states, in the DFT code (131 atoms): 1,837 s on 16 vCPUs (AMD EPYC).", "search for a cluster's structures at the lone adatom's depth, on the learned potential PET-MAD-S v1.6.0 (131 atoms): 244 s on 16 vCPUs (Intel Xeon).", "search for a cluster's structures at the lone adatom's depth, on the learned potential PET-OMat-S v1.0.0 (131 atoms): 242 s on 16 vCPUs (AMD EPYC).", "PBEsol points that relax a cluster, with the search for lower states (first steps chosen on PET-MAD-S v1.6.0, corrected to them), in the DFT code (131 atoms): 712 s on 16 vCPUs (Intel Xeon).", "rev-vdW-DF2 points that relax a cluster, with the search for lower states (first steps chosen on PET-MAD-S v1.6.0, corrected to them), in the DFT code (131 atoms): 1,411 s on 16 vCPUs (AMD EPYC).", "r²SCAN+rVV10 single points of a cluster lifted off its slab, with the search for lower states, in the DFT code, 2 runs (3 atoms): 560 to 563 s each on 8 vCPUs (AMD EPYC, Intel Xeon).", "PBEsol points that relax a cluster, with the search for lower states, in the DFT code (131 atoms): 468 s on 16 vCPUs (AMD EPYC).", "rev-vdW-DF2 points that relax a cluster, with the search for lower states, in the DFT code (131 atoms): 754 s on 16 vCPUs (AMD EPYC)."]}